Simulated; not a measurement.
{"series": "Adsorption of OHx on fluorinated monoclinic HfO₂(001), with 7.6 bridging F per nm²", "what_changes": "the number of H", "about": "These values are gathered from the members' own records, and the series may have further members that aren't given here. A pair of members is compared in the methods that have both. The methods disagree on it if two put it in opposite orders, each by more than any stated margin, and it's otherwise too close to tell if one is within that margin. Signs are counted likewise. A percentage is null where the mean size is within the margin. Agreement between methods doesn't show that they're right.", "quantities": [{"quantity": "adsorption energy, in eV", "methods_and_checks": ["Plane-wave PAW DFT, with one adsorbate in a periodic slab's cell. A learned potential proposed the poses, r²SCAN+rVV10 relaxed the best, and the other functionals took its lowest structure, which they relaxed again on metals and left as it was elsewhere, so another form may be lower in them. Each value is for the lowest structure found in which the adsorbate stays whole, counted from the clean slab and the free adsorbate, and is negative for binding. A member that reacted in every start, or in effect in its lowest structure, is missing. Reactions weren't searched for and no barrier was calculated, so a member with no remark on a lower product may be only metastable too. Members can also differ in their cell, as each one's coverage shows, and unlike surfaces in their slab's thickness and in how fully they're ended."], "members": [{"member": "O", "note": "0.9 per nm²; O bonded to the surface's Hf at 2.07 Å; counted from a metastable form of the clean slab; its class is unchecked against measurements", "r²SCAN+rVV10": -2.0, "rev-vdW-DF2": -2.26, "RPBE-D3": -1.75, "HSE06-D3": -1.75, "ωB97M-V": -1.88}, {"member": "OH", "note": "0.9 per nm²; O bonded to the surface's Hf at 2.11 Å; counted from a metastable form of the clean slab; its class is unchecked against measurements", "r²SCAN+rVV10": -1.39, "rev-vdW-DF2": -1.49, "RPBE-D3": -1.2, "HSE06-D3": -1.11, "ωB97M-V": -1.08}, {"member": "H2O", "note": "0.9 per nm²; O bonded to the surface's Hf at 2.26 Å, hydrogen-bonded; counted from a metastable form of the clean slab; its class is unchecked against measurements", "r²SCAN+rVV10": -1.36, "rev-vdW-DF2": -1.19, "RPBE-D3": -1.02, "HSE06-D3": -1.24, "ωB97M-V": -1.35}], "agreement": {"margin": 0.05, "all methods": {"on_each_member's_sign": {"agree": 3, "disagree": 0}, "on_each_pair's_order": {"agree": 2, "disagree": 1}}, "rev-vdW-DF2 against r²SCAN+rVV10": {"on_each_member's_sign": {"agree": 3, "disagree": 0}, "on_each_pair's_order": {"agree": 2, "disagree": 0, "too_close_to_tell": 1}, "mean_difference": -0.0633, "mean_absolute_difference_as_percent_of_the_mean_size": 11.2, "mean_absolute_difference_in_changes_between_members_as_percent_of_their_mean_size": 67.2}, "RPBE-D3 against r²SCAN+rVV10": {"on_each_member's_sign": {"agree": 3, "disagree": 0}, "on_each_pair's_order": {"agree": 2, "disagree": 0, "too_close_to_tell": 1}, "mean_difference": 0.26, "mean_absolute_difference_as_percent_of_the_mean_size": 16.4, "mean_absolute_difference_in_changes_between_members_as_percent_of_their_mean_size": 23.4}, "HSE06-D3 against r²SCAN+rVV10": {"on_each_member's_sign": {"agree": 3, "disagree": 0}, "on_each_pair's_order": {"agree": 2, "disagree": 0, "too_close_to_tell": 1}, "mean_difference": 0.217, "mean_absolute_difference_as_percent_of_the_mean_size": 13.7, "mean_absolute_difference_in_changes_between_members_as_percent_of_their_mean_size": 25.0}, "ωB97M-V against r²SCAN+rVV10": {"on_each_member's_sign": {"agree": 3, "disagree": 0}, "on_each_pair's_order": {"agree": 2, "disagree": 0, "too_close_to_tell": 1}, "mean_difference": 0.147, "mean_absolute_difference_as_percent_of_the_mean_size": 9.3, "mean_absolute_difference_in_changes_between_members_as_percent_of_their_mean_size": 46.9}}}]}